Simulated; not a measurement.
{"title": "Ordered monolayers of R–OH (R = butyl) on bare tetragonal SrTiO₃(001), SrO-ended", "method": "Plane-wave PAW DFT in VASP 6.6.1, at 0 K with no vibrations. rev-vdW-DF2 relaxed the structures, and r²SCAN+rVV10, optB88-vdW and BEEF-vdW are single points on those. The three vdW-DFs use VASP's recommended PAW datasets at 500 eV, and r²SCAN+rVV10 harder ones at 600 eV. The single points have real-space projectors, a dipole correction and on a metal a finer mesh of k-points than the relaxations. Smearing is Gaussian, of 0.15 eV on a metal and otherwise 0.03, and energies are extrapolated to none. At each density, rigid molecules with extended chains were packed from random starts, the learned potential PET-MAD-S with D3 relaxed and varied the best of those, and DFT relaxed the lowest few. The free molecule is the lowest of up to four conformers, with its chain extended. A second search on the potential began from the lowest arrangements of the heads and their protons that it had found with ethyl tails.", "known_errors": "This kind of calculation missed our marks against measured monolayers, each of which was compared at its measured density, or else at the one with the lowest energy per molecule. For 33 layers the change of work function was off by 0.5 to 0.6 eV (69 to 87%, by the functional), mostly too negative, which is about as poor as guessing one value. Only 8 of those were measured from a clean face, and there rev-vdW-DF2 was off by 0.4 eV (56%). The tilts of 22 were off by 23° (109%), mostly too large. The thicknesses of 13 were off by 18%, and the densities of 18 by 19%, both mostly too small. The energies are unchecked. A second, harder search of 55 random layers found a packing over 0.1 eV lower for 3 of them, by up to 0.3 eV (16%). It moved their changes of work function, which depend strongly on the packing, by about 0.14 eV (12%) on average, and by up to 1.6 eV. Finer k-points moved 16 layers' energies by at most 0.02 eV (0.3% on average). The layer is a perfect crystal with at most three molecules in its cell, on a flat face. So small a cell can space the heads unevenly, which overstates a layer's crowding. A real layer has disordered chains, domains and pinholes, and may rebuild the face, as thiolates do on Cu, Ag and Au by binding adatoms. The search started from the stated form of the head, with acidic protons free to move, so another form may be lower. No barrier to forming the layer, or to its falling apart, was calculated. The energies leave out the entropy that a gas loses on binding, and any solvent, so they don't by themselves say which density forms. ", "face": {"name": "bare tetragonal SrTiO₃(001), SrO-ended", "made": "The slab was cut from the bulk crystal, with 5 planes, of which the lowest 2 are held. Its back is bare and relaxed. It keeps the lattice constants of r²SCAN+rVV10, and was relaxed again in each layer's own cell.", "caveat": "This slab is the plain cut of the crystal's low-temperature form, and leaves out any reconstruction of the real face.", "known_error": "This slab is thin: with four more planes, one layer's change of work function grew by 0.29 eV (12%), and the energy moved by at most 0.05 eV (4%). "}, "molecule": {"formula": "C₄H₁₀O", "smiles": "OCCCC", "R": "butyl"}, "equation": "R–OH → RO* + H*", "notation": "* marks what is on the face, and a negative energy is downhill from the clean face and the gas. The H* is on one of the face's anions. A tilt is from the face's normal, and the thickness runs from the clean face's highest atom to each molecule's highest, both other than H, and is averaged over the cell's molecules. The change of work function is that of the vacuum level over the face, against that under the slab. It leaves out band bending.", "layers": [{"molecules_per_nm²": 4.95, "area_per_molecule_Å²": 20.2, "molecules_in_the_cell": 3, "k_points": "3×2", "energy_of_the_equation_per_molecule_eV": {"rev-vdW-DF2": -1.45, "r²SCAN+rVV10": -1.56, "optB88-vdW": -1.66, "BEEF-vdW": -1.22}, "energy_per_area_in_rev-vdW-DF2_eV_per_nm²": -7.2, "change_of_work_function_eV": {"rev-vdW-DF2": 1.83, "r²SCAN+rVV10": 2.06, "optB88-vdW": 1.86, "BEEF-vdW": 1.98}, "tilt_of_each_tail_degrees": [39, 36, 42], "thickness_Å": 5.9, "gauche_bonds_within_the_cell's_tails": 0, "each_molecule's_bonds_to_the_face_Å": ["O–Sr 2.55, O–Sr 2.59", "O–Sr 2.48, O–Sr 2.65", "O–Sr 2.41, O–Sr 2.58"], "packings_relaxed_with_the_potential": 419, "DFT's_other_packings_above_it_eV_per_molecule": [0.01, 0.04]}, {"molecules_per_nm²": 3.3, "area_per_molecule_Å²": 30.3, "molecules_in_the_cell": 1, "k_points": "3×3", "energy_of_the_equation_per_molecule_eV": {"rev-vdW-DF2": -1.59, "r²SCAN+rVV10": -1.74, "optB88-vdW": -1.81, "BEEF-vdW": -1.29}, "energy_per_area_in_rev-vdW-DF2_eV_per_nm²": -5.3, "change_of_work_function_eV": {"rev-vdW-DF2": 1.15, "r²SCAN+rVV10": 1.31, "optB88-vdW": 1.17, "BEEF-vdW": 1.24}, "tilt_of_each_tail_degrees": [83], "thickness_Å": 3.5, "gauche_bonds_within_the_cell's_tails": 0, "each_molecule's_bonds_to_the_face_Å": ["O–Sr 2.56, O–Sr 2.58"], "packings_relaxed_with_the_potential": 177, "DFT's_other_packings_above_it_eV_per_molecule": [0.06, 0.06]}], "between_the_densities": {"molecules_per_nm²_with_the_lowest_energy_per_molecule": {"rev-vdW-DF2": 3.3, "r²SCAN+rVV10": 3.3, "optB88-vdW": 3.3, "BEEF-vdW": 3.3}, "one_density_is_within_0.05_eV_of_the_lowest_in_every_method": true, "energy_of_each_added_molecule_eV": {"from 3.30 to 4.95 per nm²": {"rev-vdW-DF2": -1.2, "r²SCAN+rVV10": -1.2, "optB88-vdW": -1.4, "BEEF-vdW": -1.1}}, "note": "An added molecule's energy is a small difference between two layers, which magnifies their errors several times."}, "structure_of_one_layer": {"molecules_per_nm²": 4.95, "cell_Å": [[5.502, 0.0, 0.0], [0.0, 11.005, 0.0], [0.0, 0.0, 36.0]], "atoms_Å": ["Sr 2.75 0.00 1.19 held", "Sr 5.50 2.75 1.19 held", "O 5.50 0.00 1.00 held", "O 2.75 2.75 1.00 held", "Ti 2.75 2.75 2.92 held", "Ti 5.50 0.00 2.92 held", "O 1.31 1.44 2.95 held", "O 4.19 4.06 2.96 held", "O 4.06 1.31 2.96 held", "O 1.44 4.19 2.95 held", "Sr 5.46 2.79 4.98", "Sr 2.75 0.00 4.94", "O 2.83 2.73 4.99", "O -0.03 0.06 4.95", "Ti 5.51 0.05 6.89", "Ti 2.65 2.79 6.92", "O 3.93 4.23 7.08", "O 1.57 1.19 6.83", "O 1.21 3.97 6.84", "O 4.31 1.50 7.18", "Sr 2.78 0.06 8.84", "Sr 5.27 2.98 9.11", "O 5.79 -0.29 8.90", "O 2.31 2.60 8.97", "Sr 2.75 5.50 1.19 held", "Sr 5.50 8.26 1.19 held", "O 5.50 5.50 1.00 held", "O 2.75 8.25 1.00 held", "Ti 2.75 8.26 2.92 held", "Ti 5.50 5.50 2.92 held", "O 1.31 6.94 2.95 held", "O 4.19 9.57 2.96 held", "O 4.06 6.82 2.96 held", "O 1.44 9.69 2.95 held", "Sr 5.49 8.21 4.97", "Sr 2.74 5.51 5.01", "O 2.77 8.24 4.93", "O -0.03 5.49 4.93", "Ti 5.47 5.52 7.02", "Ti 2.75 8.30 6.84", "O 4.02 9.78 6.86", "O 1.52 6.79 6.96", "O 1.26 9.47 6.85", "O 4.24 7.00 6.90", "Sr 2.66 5.69 9.02", "Sr 5.52 8.22 8.80", "O 5.58 5.51 8.83", "O 3.01 8.45 8.94", "O -1.08 12.00 10.54", "C -0.62 11.67 11.84", "C -1.44 10.56 12.51", "C -1.01 10.32 13.96", "C -1.86 9.28 14.69", "H -0.64 12.56 12.49", "H 0.45 11.34 11.81", "H -2.51 10.85 12.47", "H -1.34 9.62 11.92", "H 0.05 10.00 13.97", "H -1.05 11.28 14.50", "H -2.92 9.60 14.73", "H -1.52 9.13 15.72", "H -1.83 8.31 14.17", "O 1.51 7.46 10.63", "C 1.65 7.55 12.03", "C 0.65 6.66 12.76", "C 0.83 6.67 14.28", "C -0.15 5.75 15.01", "H 1.51 8.60 12.38", "H 2.68 7.26 12.35", "H -0.38 6.98 12.50", "H 0.75 5.63 12.38", "H 1.86 6.37 14.53", "H 0.72 7.70 14.66", "H -1.20 6.04 14.81", "H -0.00 5.78 16.10", "H -0.04 4.71 14.69", "O 3.52 4.11 10.63", "C 3.55 4.04 12.04", "C 2.49 3.11 12.62", "C 2.60 2.97 14.14", "C 1.60 1.99 14.74", "H 3.43 5.05 12.49", "H 4.55 3.69 12.39", "H 1.49 3.49 12.36", "H 2.59 2.12 12.14", "H 3.63 2.64 14.40", "H 2.48 3.96 14.61", "H 0.56 2.31 14.54", "H 1.71 1.89 15.83", "H 1.72 0.99 14.30", "H 5.27 0.24 9.64", "H 2.46 8.15 9.78", "H 2.73 3.06 9.78"]}, "run_times": ["rev-vdW-DF2 relaxation of a molecule in VASP, with the learned potential PET-MAD-S choosing the steps, 2 runs (15 atoms): 256 to 331 s each on 32 vCPUs (AMD EPYC).", "single points of a molecule in VASP, in rev-vdW-DF2, optB88-vdW, BEEF-vdW (15 atoms): 272 s on 32 vCPUs (AMD EPYC).", "single points of a molecule in VASP, in r²SCAN+rVV10 (15 atoms): 201 s on 32 vCPUs (AMD EPYC).", "search over packings with the learned potential PET-MAD-S and D3, 6 runs (75 to 93 atoms): 558 to 976 s each on 32 vCPUs (AMD EPYC, Intel Xeon).", "rev-vdW-DF2 relaxation in VASP, with the learned potential PET-MAD-S choosing the steps, 3 runs (93 atoms): 443 to 688 s each on 32 vCPUs (AMD EPYC, Intel Xeon).", "rev-vdW-DF2 relaxation in VASP, with the learned potential PET-MAD-S choosing the steps, 7 runs (24 to 48 atoms): 303 to 959 s each on 16 vCPUs (AMD EPYC, Intel Xeon).", "single points in VASP, in rev-vdW-DF2, optB88-vdW, BEEF-vdW (93 atoms): 417 s on 32 vCPUs (Intel Xeon).", "single points in VASP, in r²SCAN+rVV10, 4 runs (24 to 93 atoms): 366 to 1,101 s each on 32 vCPUs (AMD EPYC, Intel Xeon).", "single points in VASP, in rev-vdW-DF2, with spin (93 atoms): 606 s on 32 vCPUs (AMD EPYC).", "single points in VASP, in rev-vdW-DF2, optB88-vdW, BEEF-vdW, 3 runs (24 to 48 atoms): 589 to 1,361 s each on 16 vCPUs (AMD EPYC, Intel Xeon).", "search over packings with the learned potential PET-MAD-S and D3, 6 runs (33 to 39 atoms): 133 to 309 s each on 16 vCPUs (AMD EPYC, Intel Xeon).", "single points in VASP, in rev-vdW-DF2, with spin (39 atoms): 404 s on 16 vCPUs (AMD EPYC)."]}